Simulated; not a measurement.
{"formula": "Cs4UO2(PO4)2", "space_group": "P4_2/nmc", "property": "Bader charges", "method": {"name": "r²SCAN, with Bader's analysis of the density", "program": "our DFT code", "known_error": "In our tests on over 100 crystals, our DFT code's and VASP's mean charges of an element differed by 0.01 e in the median, and by about 0.3 e at most, in perchlorates, where our DFT code's match a calculation with all the electrons."}, "notes": ["Sites are numbered by element in the order of the structure's list, and are given only where an element's atoms differ by 0.05 e or more.", "A Bader charge is not an oxidation state: in a salt it's usually smaller, and in an alloy it also counts how the atoms share the space.", "Our own script averages the atoms' charges, and gives any maximum of the density on a bond between two like atoms of a non-metal or metalloid to those atoms.", "The values leave out spin–orbit coupling.", "The remaining notes are on the crystal's structure and ground state.", "Where empty 5f levels set the gap, that in r²SCAN can be far narrower than a hybrid functional's, and we haven't tested it against measurement.", "With spin–orbit coupling a gap in r²SCAN is usually too narrow, so it needn't be nearer the real one than the gap without."], "structure": {"origin_choice": 2, "cell": {"a": 7.114, "c": 13.129}, "sites": [["Cs", "8g", 0.25, 0.0034, 0.5794], ["U", "2a", 0.75, 0.25, 0.75], ["P", "4d", 0.25, 0.25, 0.3276], ["O", "4c", 0.75, 0.25, 0.6116], ["O", "8g", 0.25, 0.0724, 0.8918], ["O", "8g", 0.25, 0.0738, 0.2536]], "relaxed_in": "r²SCAN", "starting_structure": "a guess, made by putting other elements into another crystal's structure, and relaxing or resizing it with learned potentials"}, "values": {"mean_charges_e": {"Cs": 0.89, "U": 3.09, "P": 3.84, "O": -1.43}, "charges_of_unlike_sites_e": {"O1": -1.0, "O2": -1.59, "O3": -1.49}, "mean_basin_volumes_Å3": {"Cs": 33.5, "U": 15.3, "P": 2.9, "O": 17.4}}, "ground_state": {"method": "r²SCAN", "program": "our DFT code", "energy_above_hull_meV_per_atom": 0, "magnetic_order": "none"}, "run_times": {"this_property": ["Our DFT code, r²SCAN single point with Bader charges (34 atoms, 64 k-points): 35 s on 16 vCPUs (Intel Xeon)."]}}